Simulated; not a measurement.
{"formula": "NiGa3", "space_group": "Pnma", "property": "Bader charges", "method": {"name": "r²SCAN, with Bader's analysis of the density", "program": "our DFT code", "known_error": "In our tests on over 100 crystals, our DFT code's and VASP's mean charges of an element differed by 0.01 e in the median, and by about 0.3 e at most, in perchlorates, where our DFT code's match a calculation with all the electrons."}, "notes": ["A Bader charge is not an oxidation state: in a salt it's usually smaller, and in an alloy it also counts how the atoms share the space.", "Our own script averages the atoms' charges, and gives any maximum of the density on a bond between two like atoms of a non-metal or metalloid to those atoms.", "Electrons between the atoms, as in an electride, count as an atom's unless the density has a maximum there."], "structure": {"cell": {"a": 6.441, "b": 7.526, "c": 4.837}, "sites": [["Ni", "4c", 0.1402, 0.25, 0.0604], ["Ga", "4c", 0.023, 0.25, 0.5705], ["Ga", "8d", 0.1663, 0.5428, 0.8463]], "relaxed_in": "r²SCAN", "starting_structure": "a guess, made by putting other elements into another crystal's structure, and relaxing or resizing it with learned potentials"}, "values": {"mean_charges_e": {"Ni": -0.57, "Ga": 0.19}, "mean_basin_volumes_Å3": {"Ni": 13.6, "Ga": 15.0}}, "ground_state": {"method": "r²SCAN", "program": "our DFT code", "energy_above_hull_meV_per_atom": 70, "magnetic_order": "none"}, "run_times": {"this_property": ["Our DFT code, r²SCAN single point with Bader charges (16 atoms, 400 k-points): 33 s on 16 vCPUs (Intel Xeon)."]}}